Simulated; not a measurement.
{"formula": "WNi9In2", "space_group": "P4/mmm", "property": "Bader charges", "method": {"name": "r²SCAN, with Bader's analysis of the density", "program": "our DFT code", "known_error": "In our tests on over 100 crystals, our DFT code's and VASP's mean charges of an element differed by 0.01 e in the median, and by about 0.3 e at most, in perchlorates, where our DFT code's match a calculation with all the electrons."}, "notes": ["A Bader charge is not an oxidation state: in a salt it's usually smaller, and in an alloy it also counts how the atoms share the space.", "Our own script averages the atoms' charges, and gives any maximum of the density on a bond between two like atoms of a non-metal or metalloid to those atoms.", "Electrons between the atoms, as in an electride, count as an atom's unless the density has a maximum there.", "The values leave out spin–orbit coupling."], "values": {"mean_charges_e": {"W": 0.85, "Ni": -0.21, "In": 0.53}, "mean_basin_volumes_Å3": {"W": 13.3, "Ni": 11.7, "In": 14.1}}, "structure": {"cell": {"a": 3.659, "c": 10.972}, "sites": [["W", "1a", 0, 0, 0], ["Ni", "1c", 0.5, 0.5, 0], ["Ni", "2e", 0, 0.5, 0.5], ["Ni", "2h", 0.5, 0.5, 0.3284], ["Ni", "4i", 0, 0.5, 0.1547], ["In", "2g", 0, 0, 0.3321]], "relaxed_in": "r²SCAN", "starting_structure": "a guess, made by putting other elements into a structure that a learned potential had relaxed, and scaling its cell"}, "ground_state": {"method": "r²SCAN", "program": "our DFT code", "energy_above_hull_meV_per_atom": 26, "magnetic_order": "none"}, "run_times": {"this_property": ["Our DFT code, r²SCAN single point with Bader charges (12 atoms, 588 k-points): 1.7 min on 4 vCPUs (Intel Xeon)."]}}